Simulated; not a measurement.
{"formula": "Nb5Ga2As", "space_group": "I4/mcm", "property": "plasma frequency and Fermi velocity", "method": {"name": "r²SCAN", "program": "The DFT code and BoltzTraP2 26.3.1", "known_error": "In our tests on 28 metals, its plasma frequencies missed the measured ones by 13% in the median and were mostly too high, most of all in the magnets Fe and FeSn, at 1.7 and 2.6 times the measured."}, "notes": ["BoltzTraP2 interpolated the bands from 3649 irreducible k-points. The sums over the Fermi surface are at 300 K, without spin–orbit coupling. The plasma frequency is Drude's, unscreened. All electrons are taken to have one mean free path λ, which isn't calculated. Correlations that make electrons heavier are left out."], "values": {"plasma_frequency_eV": 2.26, "rms_fermi_velocity_1e5_m_per_s": 3.58, "resistivity_times_mean_free_path_1e-16_ohm_m2": 37.3, "lowest_plasma_frequency_eV": 2.2, "highest_plasma_frequency_eV": 2.29, "resistivity_times_mean_free_path_along_best_axis_1e-16_ohm_m2": 37.1, "resistivity_times_mean_free_path_along_worst_axis_1e-16_ohm_m2": 37.4}, "structure": {"cell": {"a": 6.678, "c": 12.027}, "sites": [["Nb", "4c", 0, 0, 0], ["Nb", "16l", 0.1656, 0.6656, 0.1523], ["Ga", "8h", 0.3691, 0.8691, 0], ["As", "4a", 0, 0, 0.25]], "relaxed_in": "r²SCAN", "starting_structure": "a guess, made by putting other elements into another crystal's structure, and relaxing or resizing it with learned potentials"}, "ground_state": {"method": "r²SCAN", "program": "dft", "energy_above_hull_meV_per_atom": 0, "magnetic_order": "none"}, "notes_on_the_results": {"notes": ["The plasma frequency is 2.29 eV in the ab plane and 2.20 along c, with a root mean square of 2.26. On their own k-mesh, these sums have 0.25 states per eV and atom at the Fermi level.", "The resistivity times λ is 37.4 × 10⁻¹⁶ Ω m² in the ab plane and 37.1 along c, with a harmonic mean of 37.3."]}, "run_times": {"this_property": ["r²SCAN single point with band energies, 15 runs (16 atoms, 200 k-points): from 8 s (bands at 38 k-points) to 52 s (bands at 912 k-points) on 16 vCPUs (AMD EPYC), summing to 9.0 min.", "BoltzTraP2, band interpolation and Boltzmann transport, 5 runs (16 atoms, 10 bands): from 5 s (38 irreducible k-points) to 21 s (1,352 irreducible k-points) on 4 vCPUs (AMD EPYC), summing to 44 s.", "BoltzTraP2, band interpolation and Boltzmann transport (16 atoms, 10 bands, 3,649 irreducible k-points): 91 s on 32 vCPUs (AMD EPYC).", "Together these used 3.3 vCPU-hours."]}}